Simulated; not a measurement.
{"formula": "Ca2GaNbO6", "space_group": "P2_1/c", "property": "lattice thermal conductivity", "of": {"temperature_K": 300}, "method": {"name": "the phonons' Boltzmann equation with three-phonon, four-phonon and isotope scattering, and wave-like tunnelling between branches, on forces from r²SCAN", "program": "The DFT code, phono3py 4.13 and FourPhonon 1.3, with our own scripts for the force constants", "known_error": "In our test of r²SCAN near 300 K on 44 crystals that are bonded in three dimensions, it lay typically 13% above single crystals' measured values and 50% above polycrystals', and one in ten was off by a factor of 2."}, "notes": ["The crystal is taken as perfectly ordered, and any mixing of its elements on one kind of site, as in a solid solution, would usually lower the conductivity, and greatly if their masses differ widely.", "The conductivity is a mean over directions, for the perfect lattice as it is at 0 K, whether or not that survives to this temperature.", "The force constants were fitted to the forces in 70 randomly displaced supercells, with Born charges found by perturbation theory with r²SCAN.", "The strongest bonds set the cubic forces' share, which says little of a loosely held atom.", "The carriers' medians are weighted by the heat that each mode carries, and that of the free path needn't be the product of the other two. These medians follow whichever modes still carry the heat, so more scattering can raise them.", "Branches are counted from the lowest at each wavevector.", "The phonons' mesh has 315 wavevectors, and a listed mode's share of the heat is that of all its equivalent wavevectors together. The modes nearest Γ also stand for the longer waves that the mesh misses, so their shares, and those of the lowest frequencies, depend on the mesh.", "Tunnelling between branches is in the conductivity, and is left out of the shares of the heat and of the medians.", "An element's sites are numbered in the order in which the structure lists them.", "Wavevectors q are in the reciprocal axes of the conventional cell.", "The remaining notes are on the crystal's structure and ground state.", "In a wide-gap oxide of Ti, V, Nb, Ta, Mo or W, the gap in r²SCAN is typically 0 to 15% below the measured edge of absorption, by our tests."], "values": {"conductivity_W_per_m_K": 5.7, "conductivity_by_axis_W_per_m_K": {"a": 5.7, "b": 5.3, "c": 5.9}, "principal_conductivities_W_per_m_K": [5.3, 5.7, 6.1], "isotopically_pure_conductivity_W_per_m_K": 5.7, "conductivity_in_100_nm_grains_W_per_m_K": 4.3, "conductivity_by_axis_within_one_100_nm_grain_W_per_m_K": {"a": 4.4, "b": 4.1, "c": 4.4}, "frequency_below_which_heat_is_carried_in_100_nm_grains_cm-1": {"50%": 99, "90%": 282}, "percent_of_heat_by_the_lowest_three_branches_in_100_nm_grains": 59, "lattice_thermal_diffusivity_mm2_per_s": 2.0, "isochoric_heat_capacity_MJ_per_m3_K": 2.83, "heat_carriers": {"median_free_path_nm": 24, "median_speed_km_per_s": 3.8, "median_lifetime_ps": 6.1, "percent_of_heat_capacity_that_carries_half_the_heat": 0.66}, "frequency_below_which_heat_is_carried_cm-1": {"50%": 88, "90%": 238}, "percent_of_heat_by_frequency_cm-1": {"0 to 50": 18, "50 to 100": 45, "100 to 150": 15, "150 to 200": 9, "200 to 250": 5, "250 to 300": 3, "300 to 350": 2, "over 350": 5}, "percent_of_heat_by_branch": {"1": 20, "2": 23, "3": 26, "4": 2, "5": 3, "6": 1, "7 to 60": 24}, "modes_that_carry_the_most_heat": [{"branch": 3, "at": "q = (1/9, 0, 0)", "equivalent_wavevectors": 2, "frequency_cm-1": 66, "speed_km_per_s": 7.6, "lifetime_ps": 19, "percent_of_heat": 4.3}, {"branch": 3, "at": "q = (0, 1/7, 1/5)", "equivalent_wavevectors": 4, "frequency_cm-1": 98, "speed_km_per_s": 7.6, "lifetime_ps": 8.8, "percent_of_heat": 3.6}, {"branch": 3, "at": "q = (1/9, 0, −1/5)", "equivalent_wavevectors": 2, "frequency_cm-1": 61, "speed_km_per_s": 7.5, "lifetime_ps": 17, "percent_of_heat": 3.5}, {"branch": 3, "at": "q = (0, 1/7, 0)", "equivalent_wavevectors": 2, "frequency_cm-1": 66, "speed_km_per_s": 7.3, "lifetime_ps": 12, "percent_of_heat": 3.0}, {"branch": 2, "at": "q = (0, 1/7, 0)", "equivalent_wavevectors": 2, "frequency_cm-1": 42, "speed_km_per_s": 4.7, "lifetime_ps": 25, "percent_of_heat": 2.5}, {"branch": 3, "at": "q = (1/9, 1/7, 0)", "equivalent_wavevectors": 4, "frequency_cm-1": 93, "speed_km_per_s": 7.2, "lifetime_ps": 6.5, "percent_of_heat": 2.4}, {"branch": 3, "at": "q = (0, 0, 1/5)", "equivalent_wavevectors": 2, "frequency_cm-1": 68, "speed_km_per_s": 7.7, "lifetime_ps": 9.7, "percent_of_heat": 2.3}, {"branch": 1, "at": "q = (0, 0, 1/5)", "equivalent_wavevectors": 2, "frequency_cm-1": 38, "speed_km_per_s": 4.2, "lifetime_ps": 31, "percent_of_heat": 2.2}], "heat_capacity_weighted_anharmonic_linewidth_percent_of_frequency": 2.3, "cubic_forces_at_classical_thermal_displacements_percent_of_harmonic": 14, "four_phonon_percent_of_heat_carrying_phonons_scattering": 7, "tunnelling_percent_of_conductivity": 12}, "structure": {"cell": {"a": 5.403, "b": 5.517, "c": 9.387, "beta": 124.96}, "sites": [["Ca", "4e", 0.2381, 0.0459, 0.7486], ["Ga", "2a", 0, 0, 0], ["Nb", "2d", 0.5, 0, 0.5], ["O", "4e", 0.1633, 0.2071, 0.4572], ["O", "4e", 0.2494, 0.7082, 0.4553], ["O", "4e", 0.3333, 0.0231, 0.2496]], "relaxed_in": "r²SCAN", "starting_structure": "a guess, made by putting other elements into a known structure and scaling its cell"}, "ground_state": {"method": "r²SCAN", "program": "dft", "energy_above_hull_meV_per_atom": 2, "magnetic_order": "none"}, "notes_on_the_results": {"notes": ["The direction of the lowest principal value lies along b.", "The conductivity would be 8% higher without four-phonon scattering, and unchanged in the relaxation-time approximation.", "Our own correction for the longest sound waves, which phono3py's mesh samples poorly, gives 15% of the conductivity.", "The grains' walls are taken to scatter every phonon. The conductivity in grains includes 0.71 W/(m K) of tunnelling, which was calculated again with the walls' scattering added to the modes' widths. The values by axis within one grain include tunnelling.", "Tunnelling isn't calculated again for the mean values without four-phonon scattering and with one isotope of each element, but is held at 0.71 W/(m K).", "By the fitted force constants, the lowest optical mode at Γ is 115 cm⁻¹, moving the atoms mostly along a, with 42% of its kinetic energy on Nb, 24% on Ca, 19% on O (11% on O1) and 14% on Ga; and the lowest mode of the waves that double the cell, at q = (0, 0, 1/2), is 85 cm⁻¹, moving the atoms mostly along a, with 32% of its kinetic energy on Nb, 25% on O (10% on O1), 23% on Ca and 19% on Ga. A mode can be low because its atoms are heavy, so these shares needn't show which atom is held most loosely.", "A separate calculation of its harmonic spectrum, by frozen waves, found no imaginary mode at its own wavevectors."]}, "run_times": {"this_property": ["Drawing of randomly displaced supercells: 2 s on 4 vCPUs (Intel Xeon).", "r²SCAN single point, 68 runs: from 5 s (80 atoms, 4 k-points) to 34 s (100 atoms, 6 k-points) on 16 vCPUs, summing to 14 min.", "r²SCAN single point, 6 runs (60 atoms, 6 k-points): 33 to 40 s each on 4 vCPUs (Intel Xeon), summing to 3.5 min.", "r²SCAN DFPT permittivity and Born charges with their ground state (20 atoms, 36 k-points, further k-points of its own for the field's response): 26 s on 16 vCPUs (Intel Xeon).", "phono3py and FourPhonon, phonon Boltzmann transport with three-phonon scattering and randomly sampled four-phonon processes, after a fit of force constants to given forces (20 atoms, 315 three-phonon q-points): 4.8 min on 16 vCPUs (AMD EPYC).", "Together these used 5.3 vCPU-hours."]}}